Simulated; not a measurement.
{"material": "I4/mmm Y₂BiO₂(101) on Pmmm KAuO₂(011)", "family": "metals on semiconductors and insulators", "design": {"substrate": "KAuO2", "film": "Y2BiO2", "fit": 1}, "method": "One abrupt interface between two stoichiometric slabs in vacuum, at 0 K, with the film strained to the substrate. Indices are on the axes of each space group's standard setting. Each crystal was relaxed beforehand in r²SCAN+rVV10 in VASP. The learned potential PET-MAD ranked its faces and endings, and with D3 chose the arrangement, and but for magnetic metals and some other magnets set the film's thinning and inner displacements and each slab's far face, which DFT holds as they are. r²SCAN+rVV10 in our DFT code (PAW, 480 eV, dipole correction) relaxed up to 6 Å on each side of the interface, and the same atoms of each slab alone, for up to three pairs of endings. The values are those of the pair with the highest work of separation less the cost of its two cuts, which is the potential's less what the bare slabs gain in DFT. Band edges are those of the unstrained bulk crystals in HSE06, plus any spin–orbit shift from r²SCAN in VASP, lined up by the atoms' potentials in each slab's middle, and followed to the interface along any field there.", "check_against_measurements": {"summary": "The barriers were compared with published measurements on 249 pairs, whatever face was measured and with a pair's two barriers related by its measured gap, and were 0.45 eV off for electrons and 0.53 for holes (root mean square), with the largest misses on wide gaps. Their differences between two substrates under one metal beat predicting none, though for electrons only narrowly without the gaps of over 5 eV, but those between two metals on one substrate didn't: they were 0.44 eV off against 0.38, though 70% of those measured at 0.2 eV or more had the right sign. The works were compared with those of 62 pairs, mostly from liquid drops on ceramics or glass and then raised by 28% (the median by which the solid metals' calculated surface energies exceed their liquids' measured surface tensions), and were 0.76 J/m² too high on average, most of all on nitrides, SiC and diamond, and their differences were worse than predicting none (1.04 against 0.54 J/m²). The dipole is unchecked. Where two metals' barriers were calculated to differ by 0.65 eV or more, the measured difference was typically a third of that, so a ranking of metals is the calculation's, and may not hold in real contacts. The 25 electron barriers that were calculated at 0.6 eV or less, with 1.5 eV or more for holes, were 0.5 eV too low on average. About a fifth of the library was added after this comparison: most of its magnets, ordered alloys and semimetals, every crystal of over 24 atoms, and those with Pr, Nd or a noble gas. Eleven electron barriers with those metals, seven of them Cr's, were then 0.77 eV off, or 0.43 without Cr on BN, which was 2.2 eV too low. Three more were stopped unfinished.", "properties": {"electron barrier": {"bar": "missed, with an error in a change of substrate of 0.63 eV, against a bar of 0.40 and 1.31 for predicting no change", "least_change_taken_as_resolved": "0.65 eV"}, "hole barrier": {"bar": "missed, with an error in a change of substrate of 0.80 eV, against a bar of 0.40 and 1.71 for predicting no change", "least_change_taken_as_resolved": "0.8 eV"}}, "failed": {"a barrier's change between two metals on one substrate": "an error of 0.44 eV, against a bar of 0.40 and 0.38 for predicting no change", "work of separation": "an error in a change of 1.04 J/m², against a bar of 0.45 and 0.54 for predicting no change"}}, "known_limit": "Against measurements of liquid metals on crystals with a gap, this method's works of separation did worse than predicting no change. They are those of ideal, clean faces, and can be many times the measured ones, above all on diamond, SiC and nitrides.", "warnings": ["Nothing tests how far the two crystals would react in time, or whether this interface could be grown. Other faces, endings or oxygen contents can give very different values."], "caution": "Some of these results are doubtful; see the notes after them.", "substrate": {"formula": "KAuO2", "space_group": "Pmmm", "lattice_lengths_A": [3.025, 3.519, 5.806], "face": "(011)", "cells_in_the_ending": 1, "outer_planes_before_relaxing": "O, KAu at 0.7 Å, O at 1.4 Å", "on_the_relaxed_bare_face": "each element's outermost atom lies at a depth of 0.0 Å for O, 0.5 Å for Au and 0.5 Å for K", "hse06_gap_eV": 2.9, "r2scan_rvv10_gap_without_spin_orbit_coupling_eV": 1.52, "spin_orbit_coupling_included": true, "bare_ionisation_energy_eV": 6.01, "bare_electron_affinity_eV": 3.11}, "film": {"formula": "Y2BiO2", "space_group": "I4/mmm", "lattice_lengths_A": [3.855, 3.855, 13.401], "face": "(101)", "cells_in_the_ending": 1, "outer_planes_before_relaxing": "O, Y at 0.3 Å, Y at 1.5 Å, O at 1.9 Å", "on_the_relaxed_bare_face": "each element's outermost atom lies at a depth of 0.0 Å for O, 0.4 Å for Y and 2.4 Å for Bi", "note": "The lattice lengths are the unstrained crystal's, and the bare levels the strained film's.", "bare_work_function_eV": 2.57}, "fit": "3 cells of Y₂BiO₂(101) on 4 of KAuO₂(011), with [13-1] along [21-1], in 82.1 Å² and 188 atoms; the film is strained by +4.6% and −2.6% in the plane and −2.2% along its normal", "values": {"electron_barrier_eV": 0.48, "hole_barrier_eV": 2.42, "work_of_separation_J_per_m2": 1.77, "shortest_distance_across_A": 2.13, "interface_dipole_eV": -1.02}, "standard_errors": {"electron_barrier_eV": 0.2, "hole_barrier_eV": 0.2, "interface_dipole_eV": 0.2}, "definitions": {"electron_barrier_eV": "The substrate's conduction edge less the Fermi level.", "hole_barrier_eV": "The Fermi level less the substrate's valence edge.", "work_of_separation_J_per_m2": "The energy to part the interface into two relaxed slabs, with the film still strained.", "shortest_distance_across_A": "The shortest distance between an atom of the substrate and one of the film.", "interface_dipole_eV": "How far joining raises the film's levels against the substrate's, from where a common vacuum level puts them.", "standard_errors": "Rough allowances for tied endings, a field in a slab, charge in r²SCAN's bands or a semimetal's gap on the k-mesh. They aren't statistical, and leave out the method's own error."}, "search": ["the learned potential PET-MAD, with D3's dispersion, relaxed 48 placings of 3 pairs of endings, and has a work of separation of 2.02 J/m² for this one", "KAuO₂ ends, before relaxing and in one cell of its face, in O, KAu at 0.7 Å, O at 1.4 Å", "Y₂BiO₂ ends, before relaxing and in one cell of its face, in O, Y at 0.3 Å, Y at 1.5 Å, O at 1.9 Å"], "other_endings": ["in the same DFT with Y₂BiO₂ ending in Y, O at 0.3 Å, Bi at 1.2 Å, O at 2.2 Å, which ranks 0.71 J/m² behind: electron barrier 0.72 eV, hole barrier 2.18 eV, dipole −1.18 eV and work of separation 1.12 J/m², with a bare work function of 2.65 eV for Y₂BiO₂ and Y–O nearest across (its joined cell's furthest atom, of O, moved 1.22 Å; less sure, for a rearranged joined cell and the start of a reaction or of mixing)", "in the same DFT with Y₂BiO₂ ending in Bi, O at 0.9 Å, Y at 1.2 Å, Y at 2.5 Å, which ranks 0.81 J/m² behind: electron barrier 0.64 eV, hole barrier 2.26 eV, dipole +0.15 eV and work of separation 0.93 J/m², with a bare work function of 3.90 eV for Y₂BiO₂ and Y–O nearest across (its joined cell's furthest atom, of Y, moved 1.53 Å; less sure, for a rearranged joined cell)"], "bonding": "shortest distance across 2.13 Å (Y–O, the film's atom first); contacts within 1.17 times their covalent radii and 0.7 Å of both atoms' shortest: Y–O 9.7 per nm² at 2.13–2.38 Å, O–K 3.7 per nm² at 2.54–2.84 Å, Y–Au 1.2 per nm² at 2.96 Å", "structure": {"cell_A": [[6.05, 6.789, 0.0], [-6.05, 6.789, 0.0], [0.0, 0.0, 50.4]], "symbols": "O K Au O O K Au O O K Au O O K Au O O K Au O O K Au O O K Au O O K Au O O K Au O O K Au O O K Au O O K Au O O K Au O O K Au O O K Au O O K Au O O K Au O O K Au O O K Au O O K Au O O K Au O O K Au O O K Au O O K Au O O K Au O O K Au O O K Au O O K Au O O K Au O O K Au O O K Au O O K Au O Bi O Y Y O Bi O Y Y O Bi O Y Y O Bi O Y Y O Bi O Y Y O Bi O Y Y O Bi O Y Y O Bi O Y Y O Bi O Y Y O Bi O Y Y O Bi O Y Y O Bi O Y Y O", "substrate_atoms": 128, "positions_from_the_learned_potential_A": [[-1.51, 8.24, 6.7], [3.03, 6.14, 7.26], [-3.02, 9.47, 7.16], [-1.51, 10.71, 7.66], [4.54, 6.4, 9.6], [3.03, 4.16, 10.18], [-3.02, 7.55, 10.25], [-1.51, 8.72, 10.88], [-1.51, 11.37, 12.52], [-3.02, 9.12, 13.21], [3.02, 5.73, 13.21], [-1.51, 6.87, 13.9], [-1.51, 9.55, 15.53], [-3.02, 7.3, 16.22], [3.02, 3.9, 16.22], [-1.51, 11.83, 16.91], [-1.51, 7.73, 18.54], [3.02, 5.47, 19.23], [-3.02, 8.87, 19.23], [-1.51, 10.01, 19.92], [4.54, 5.9, 21.55], [3.02, 3.65, 22.24], [-3.02, 7.04, 22.24], [-1.51, 8.19, 22.93], [-1.53, 10.8, 24.66], [-3.04, 8.6, 25.13], [3.01, 5.22, 25.27], [4.56, 6.34, 25.95], [-1.63, 8.37, 28.86], [-3.51, 6.9, 28.16], [-2.66, 10.07, 28.94], [-1.61, 10.37, 30.66], [-4.53, 8.24, 6.7], [0.01, 6.14, 7.26], [0.0, 2.68, 7.16], [1.52, 3.92, 7.66], [1.51, 6.4, 9.6], [0.0, 4.16, 10.18], [0.0, 0.76, 10.25], [1.51, 1.93, 10.88], [1.51, 4.59, 12.52], [0.0, 2.33, 13.21], [0.0, 5.73, 13.21], [-4.54, 6.87, 13.9], [1.51, 2.76, 15.53], [-0.0, 0.51, 16.22], [-0.0, 3.9, 16.22], [1.51, 5.04, 16.91], [-4.54, 7.73, 18.54], [0.0, 5.47, 19.23], [-0.0, 2.08, 19.23], [1.51, 3.22, 19.92], [1.51, 5.9, 21.55], [-0.0, 3.65, 22.24], [-0.0, 0.25, 22.24], [-4.54, 8.19, 22.93], [1.5, 4.1, 24.58], [0.08, 1.84, 25.65], [0.0, 5.23, 25.31], [1.52, 6.44, 25.9], [2.11, 2.76, 27.47], [-0.05, 12.25, 28.25], [0.72, 3.14, 28.86], [1.97, 4.74, 29.19], [1.52, 8.24, 6.7], [0.01, 12.93, 7.26], [0.0, 9.47, 7.16], [1.52, 10.71, 7.66], [-4.54, 6.4, 9.6], [0.0, 10.95, 10.18], [0.0, 7.55, 10.25], [1.51, 8.72, 10.88], [1.51, 11.37, 12.52], [0.0, 9.12, 13.21], [0.0, 12.52, 13.21], [1.51, 6.87, 13.9], [1.51, 9.55, 15.53], [0.0, 7.3, 16.22], [0.0, 10.69, 16.22], [1.51, 11.83, 16.91], [1.51, 7.73, 18.54], [0.0, 12.26, 19.23], [0.0, 8.87, 19.23], [1.51, 10.01, 19.92], [-4.54, 5.9, 21.55], [0.0, 10.44, 22.24], [-0.0, 7.04, 22.24], [1.51, 8.19, 22.93], [1.52, 10.81, 24.62], [-0.02, 8.57, 25.23], [-0.01, 12.0, 25.18], [-4.56, 6.35, 25.87], [1.85, 8.72, 29.3], [0.11, 6.55, 28.27], [0.35, 9.81, 30.11], [-3.97, 4.92, 29.77], [4.54, 8.24, 6.7], [-3.02, 6.14, 7.26], [3.03, 9.47, 7.16], [-1.51, 3.92, 7.66], [-1.51, 6.4, 9.6], [-3.02, 4.16, 10.18], [3.03, 7.55, 10.25], [-1.51, 1.93, 10.88], [-1.51, 4.59, 12.52], [3.02, 9.12, 13.21], [-3.02, 5.73, 13.21], [4.54, 6.87, 13.9], [-1.51, 2.76, 15.53], [3.02, 7.3, 16.22], [-3.02, 3.9, 16.22], [-1.51, 5.04, 16.91], [4.54, 7.73, 18.54], [-3.02, 5.47, 19.23], [3.02, 8.87, 19.23], [-1.51, 3.22, 19.92], [-1.51, 5.9, 21.55], [-3.02, 3.65, 22.24], [3.02, 7.04, 22.24], [4.54, 8.19, 22.93], [-1.49, 3.98, 24.79], [3.06, 8.57, 25.06], [-3.02, 5.17, 25.32], [-1.53, 6.32, 26.06], [-0.14, 1.31, 28.71], [3.32, 7.06, 28.14], [-2.24, 4.02, 30.07], [-0.35, 3.4, 30.58], [4.05, 6.81, 43.7], [-1.99, 3.52, 43.68], [0.02, 2.64, 43.5], [0.02, 11.64, 41.95], [-2.0, 10.58, 41.71], [4.05, 7.46, 40.72], [0.02, 11.0, 39.82], [0.02, 3.22, 39.55], [0.02, 12.58, 38.28], [4.06, 4.79, 38.01], [4.05, 8.4, 37.09], [0.02, 12.0, 36.16], [-1.99, 11.0, 35.89], [0.05, 13.45, 34.52], [4.08, 5.69, 34.32], [-2.01, 2.45, 33.9], [-0.0, 12.97, 32.37], [4.07, 5.21, 32.11], [-0.13, 1.16, 30.93], [3.98, 6.9, 30.72], [-4.02, 6.81, 43.7], [2.04, 3.52, 43.68], [-2.0, 9.43, 43.5], [-2.0, 4.85, 41.95], [2.04, 10.58, 41.71], [-4.01, 7.46, 40.72], [-1.99, 4.21, 39.82], [-2.0, 10.01, 39.55], [-1.99, 5.79, 38.28], [-4.01, 4.79, 38.01], [-4.01, 8.4, 37.09], [-1.99, 5.21, 36.16], [2.04, 11.0, 35.89], [-2.01, 6.68, 34.55], [-4.01, 5.68, 34.28], [2.04, 2.4, 34.01], [-1.96, 6.2, 32.44], [-3.99, 5.55, 31.9], [-1.79, 8.01, 31.06], [-3.98, 7.57, 31.0], [0.02, 6.81, 43.7], [0.02, 10.31, 43.68], [2.04, 9.43, 43.5], [2.04, 4.85, 41.95], [0.02, 3.79, 41.71], [0.02, 7.46, 40.72], [2.04, 4.21, 39.82], [2.04, 10.01, 39.55], [2.04, 5.79, 38.28], [0.02, 4.79, 38.01], [0.02, 8.4, 37.09], [2.04, 5.21, 36.16], [0.02, 4.21, 35.89], [2.03, 6.64, 34.56], [0.01, 5.69, 34.31], [0.06, 9.26, 33.89], [2.04, 5.92, 32.5], [-0.01, 5.15, 32.1], [2.05, 7.78, 31.2], [0.09, 6.85, 30.85]], "relaxed_positions_A": [[-1.51, 8.24, 6.7], [3.03, 6.14, 7.26], [-3.02, 9.47, 7.16], [-1.51, 10.71, 7.66], [4.54, 6.4, 9.6], [3.03, 4.16, 10.18], [-3.02, 7.55, 10.25], [-1.51, 8.72, 10.88], [-1.51, 11.37, 12.52], [-3.02, 9.12, 13.21], [3.02, 5.73, 13.21], [-1.51, 6.87, 13.9], [-1.51, 9.55, 15.53], [-3.02, 7.3, 16.22], [3.02, 3.9, 16.22], [-1.51, 11.83, 16.91], [-1.51, 7.73, 18.54], [3.02, 5.47, 19.23], [-3.02, 8.87, 19.23], [-1.51, 10.01, 19.92], [4.54, 5.9, 21.55], [3.02, 3.65, 22.24], [-3.02, 7.04, 22.24], [-1.51, 8.19, 22.93], [-1.53, 10.82, 24.61], [-3.05, 8.61, 25.17], [3.02, 5.24, 25.23], [4.57, 6.37, 25.9], [-1.63, 8.4, 28.78], [-3.57, 6.93, 28.21], [-2.66, 10.09, 28.94], [-1.59, 10.35, 30.66], [-4.53, 8.24, 6.7], [0.01, 6.14, 7.26], [0.0, 2.68, 7.16], [1.52, 3.92, 7.66], [1.51, 6.4, 9.6], [0.0, 4.16, 10.18], [0.0, 0.76, 10.25], [1.51, 1.93, 10.88], [1.51, 4.59, 12.52], [0.0, 2.33, 13.21], [0.0, 5.73, 13.21], [-4.54, 6.87, 13.9], [1.51, 2.76, 15.53], [0.0, 0.51, 16.22], [0.0, 3.9, 16.22], [1.51, 5.04, 16.91], [-4.54, 7.73, 18.54], [0.0, 5.47, 19.23], [0.0, 2.08, 19.23], [1.51, 3.22, 19.92], [1.51, 5.9, 21.55], [0.0, 3.65, 22.24], [0.0, 0.25, 22.24], [-4.54, 8.19, 22.93], [1.5, 4.1, 24.55], [0.07, 1.89, 25.8], [0.01, 5.25, 25.25], [1.52, 6.45, 25.85], [2.09, 2.84, 27.47], [-0.12, 12.23, 28.35], [0.72, 3.19, 28.88], [1.98, 4.78, 29.21], [1.52, 8.24, 6.7], [0.01, 12.93, 7.26], [0.0, 9.47, 7.16], [1.52, 10.71, 7.66], [-4.54, 6.4, 9.6], [0.0, 10.95, 10.18], [0.0, 7.55, 10.25], [1.51, 8.72, 10.88], [1.51, 11.37, 12.52], [0.0, 9.12, 13.21], [0.0, 12.52, 13.21], [1.51, 6.87, 13.9], [1.51, 9.55, 15.53], [0.0, 7.3, 16.22], [0.0, 10.69, 16.22], [1.51, 11.83, 16.91], [1.51, 7.73, 18.54], [0.0, 12.26, 19.23], [0.0, 8.87, 19.23], [1.51, 10.01, 19.92], [-4.54, 5.9, 21.55], [0.0, 10.44, 22.24], [0.0, 7.04, 22.24], [1.51, 8.19, 22.93], [1.52, 10.81, 24.61], [-0.03, 8.59, 25.25], [-0.0, 12.01, 25.18], [-4.56, 6.36, 25.86], [1.88, 8.71, 29.24], [0.08, 6.56, 28.22], [0.4, 9.81, 30.13], [-4.04, 4.95, 29.85], [4.54, 8.24, 6.7], [-3.02, 6.14, 7.26], [3.03, 9.47, 7.16], [-1.51, 3.92, 7.66], [-1.51, 6.4, 9.6], [-3.02, 4.16, 10.18], [3.03, 7.55, 10.25], [-1.51, 1.93, 10.88], [-1.51, 4.59, 12.52], [3.02, 9.12, 13.21], [-3.02, 5.73, 13.21], [4.54, 6.87, 13.9], [-1.51, 2.76, 15.53], [3.02, 7.3, 16.22], [-3.02, 3.9, 16.22], [-1.51, 5.04, 16.91], [4.54, 7.73, 18.54], [-3.02, 5.47, 19.23], [3.02, 8.87, 19.23], [-1.51, 3.22, 19.92], [-1.51, 5.9, 21.55], [-3.02, 3.65, 22.24], [3.02, 7.04, 22.24], [4.54, 8.19, 22.93], [-1.48, 4.01, 24.7], [3.07, 8.59, 25.06], [-3.02, 5.2, 25.27], [-1.52, 6.37, 25.95], [-0.17, 1.38, 28.66], [3.36, 7.11, 28.08], [-2.28, 4.06, 30.08], [-0.38, 3.43, 30.58], [4.05, 6.77, 43.8], [-2.0, 3.48, 43.78], [0.02, 2.61, 43.6], [0.02, 11.6, 42.05], [-2.0, 10.54, 41.81], [4.05, 7.42, 40.82], [0.02, 10.96, 39.92], [0.02, 3.18, 39.65], [0.02, 12.55, 38.38], [4.05, 4.76, 38.11], [4.05, 8.36, 37.19], [0.02, 11.96, 36.26], [-1.99, 10.96, 35.99], [0.04, 13.43, 34.64], [4.1, 5.63, 34.35], [-2.46, 2.53, 33.53], [-0.01, 13.09, 32.44], [4.13, 5.21, 32.12], [-0.15, 1.18, 30.9], [4.06, 6.77, 30.6], [-4.02, 6.77, 43.8], [2.04, 3.48, 43.78], [-2.0, 9.39, 43.6], [-2.0, 4.81, 42.05], [2.04, 10.54, 41.81], [-4.02, 7.42, 40.82], [-2.0, 4.17, 39.92], [-2.0, 9.97, 39.65], [-2.0, 5.76, 38.38], [-4.01, 4.76, 38.11], [-4.02, 8.36, 37.19], [-1.99, 5.17, 36.26], [2.04, 10.96, 35.99], [-2.01, 6.66, 34.66], [-4.02, 5.71, 34.38], [2.04, 2.38, 34.08], [-1.97, 6.31, 32.5], [-4.01, 5.62, 31.98], [-1.78, 8.0, 31.01], [-4.0, 7.6, 30.93], [0.02, 6.77, 43.8], [0.02, 10.27, 43.78], [2.03, 9.39, 43.6], [2.04, 4.81, 42.05], [0.02, 3.75, 41.81], [0.02, 7.42, 40.82], [2.04, 4.17, 39.92], [2.04, 9.97, 39.65], [2.04, 5.76, 38.38], [0.02, 4.76, 38.11], [0.02, 8.36, 37.19], [2.04, 5.17, 36.26], [0.02, 4.17, 35.99], [2.03, 6.53, 34.56], [-0.02, 5.62, 34.35], [0.48, 9.32, 33.54], [2.04, 5.82, 32.46], [-0.09, 5.15, 32.12], [2.04, 7.59, 31.04], [0.02, 6.76, 30.75]], "largest_force_eV_per_A": 0.022}, "notes_on_the_results": {"warnings": ["The Fermi level has reached r²SCAN's own conduction band, whose carriers hold it back, so the barriers are less sure. The edges are read just behind the relaxed atoms.", "The joined cell has rearranged, moving an atom of O in KAuO₂ by 2.3 Å, and another search could end elsewhere.", "The crystals have begun to react or mix, and the values include that. These atoms have lost at least half of their shortest bonds to their own crystal, and are bonded to the other: 3 O of KAuO₂ (from Au to Y) and 1 Au of KAuO₂ (from O to Y)."]}, "run_times": ["structure search with the learned potential PET-MAD and D3 (188 atoms): 634 s on 16 vCPUs (AMD EPYC).", "r²SCAN+rVV10 potentials and edges of a bulk crystal in our DFT code (4 atoms): 5 s on 16 vCPUs (AMD EPYC).", "HSE06 band edges of a bulk crystal in our DFT code (4 atoms): 8 s on 16 vCPUs (Intel Xeon).", "r²SCAN+rVV10 relaxation of a slab in our DFT code, 8 runs (60 to 188 atoms): 79 to 1,437 s each on 16 vCPUs (AMD EPYC, Intel Xeon).", "r²SCAN+rVV10 single point of a slab in our DFT code, 3 runs (188 atoms): 264 to 492 s each on 60 vCPUs (AMD EPYC, Intel Xeon).", "r²SCAN+rVV10 single point of a slab in our DFT code, 4 runs (60 to 128 atoms): 58 to 269 s each on 16 vCPUs (AMD EPYC, Intel Xeon)."]}